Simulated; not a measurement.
{"formula": "Ca2Cu3Al5", "space_group": "Ibam", "property": "Bader charges", "method": {"name": "r²SCAN, with Bader's analysis of the density", "program": "our DFT code", "known_error": "In our tests on over 100 crystals, our DFT code's and VASP's mean charges of an element differed by 0.01 e in the median, and by about 0.3 e at most, in perchlorates, where our DFT code's match a calculation with all the electrons."}, "notes": ["Sites are numbered by element in the order of the structure's list, and are given only where an element's atoms differ by 0.05 e or more.", "A Bader charge is not an oxidation state: in a salt it's usually smaller, and in an alloy it also counts how the atoms share the space.", "Our own script averages the atoms' charges, and gives any maximum of the density on a bond between two like atoms of a non-metal or metalloid to those atoms.", "Electrons between the atoms, as in an electride, count as an atom's unless the density has a maximum there."], "structure": {"cell": {"a": 10.604, "b": 11.72, "c": 5.882}, "sites": [["Ca", "8j", 0.244, 0.3671, 0], ["Cu", "4a", 0, 0, 0.25], ["Cu", "8j", 0.1277, 0.6259, 0], ["Al", "4b", 0.5, 0, 0.25], ["Al", "8g", 0, 0.248, 0.25], ["Al", "8j", 0.1426, 0.1081, 0]], "relaxed_in": "r²SCAN", "starting_structure": "a guess, made by putting other elements into a known structure and scaling its cell"}, "values": {"mean_charges_e": {"Ca": 1.36, "Cu": -1.91, "Al": 0.6}, "charges_of_unlike_sites_e": {"Cu1": -1.38, "Cu2": -2.17, "Al1": 1.1, "Al2": 0.51, "Al3": 0.44}, "mean_basin_volumes_Å3": {"Ca": 14.0, "Cu": 25.7, "Al": 15.6}}, "ground_state": {"method": "r²SCAN", "program": "our DFT code", "energy_above_hull_meV_per_atom": 61, "magnetic_order": "none"}, "run_times": {"this_property": ["Our DFT code, r²SCAN single point with Bader charges (20 atoms, 288 k-points): 22 s on 16 vCPUs (Intel Xeon)."]}}